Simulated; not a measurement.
{"material": "amorphous Si₄₄Al₃₀Y₂₆ oxynitride with 23% N", "family": "silicate, aluminate and oxynitride glasses", "design": {"Al": 30, "Mg": 0, "Sr": 0, "La": 0, "Y": 26, "Sc": 0, "Ta": 0, "Ti": 0, "nitrogen": 23}, "nominal_atomic_percent": {"Si": 17.3, "Al": 11.8, "Y": 10.23, "O": 46.72, "N": 13.95}, "method": "One small cell of this glass, which a learned potential quenched from the melt. r²SCAN in the DFT code relaxed the atoms without spin, in a cell whose volume the potential had set, and HSE06 was run on the result. A gap lies between a cell's highest filled and lowest empty levels at Γ, so tail and defect states count. The formation energy is from the elements' crystals and O₂ and N₂ molecules, with no correction. The quench is many orders of magnitude faster than any real melt's, and the glass has no hydrogen or pores, so a deposited film may be denser or lighter. This composition may crystallise, unmix or lose nitrogen when it is really melted.", "check_against_measurements": "None of these values has been checked against measurements.", "atoms_in_the_cell": {"Al": 9, "N": 11, "O": 37, "Si": 14, "Y": 8}, "shows_crystalline_order": false, "formation_energy_ev_per_atom": -2.746, "r2scan_gap_ev": 3.732, "hse06_gap_ev": 4.664, "relaxation": {"converged": true, "steps": 11, "energy_change_ev": -0.114, "largest_force_left_ev_per_angstrom": 0.012}, "structure_from_the_learned_potential": {"cubic_cell_side_angstrom": 10.015, "positions_angstrom": {"Al": [[3.974, 3.357, 2.273], [0.176, 4.73, 5.206], [6.848, 2.97, 6.661], [2.504, 8.363, 3.554], [7.405, 6.489, 5.139], [6.921, 4.291, 1.041], [1.929, 5.826, 1.919], [4.872, 6.898, 3.278], [3.025, 6.704, 9.15]], "N": [[2.32, 1.414, 4.159], [3.478, 1.772, 1.569], [3.488, 2.361, 6.546], [9.455, 7.837, 1.472], [7.035, 3.104, 4.79], [4.183, 3.495, 4.162], [3.912, 0.262, 8.591], [5.758, 5.723, 4.491], [4.326, 8.507, 3.911], [5.991, 5.232, 9.731], [0.453, 1.708, 8.375]], "O": [[5.023, 0.976, 4.699], [5.848, 7.029, 1.821], [5.751, 3.921, 2.327], [0.79, 9.241, 9.529], [3.045, 6.686, 2.937], [8.153, 1.471, 2.607], [2.358, 9.468, 2.17], [9.074, 1.092, 4.877], [9.122, 9.563, 7.482], [8.533, 0.499, 9.952], [0.856, 1.645, 1.729], [0.345, 4.234, 9.133], [9.565, 3.547, 4.027], [1.719, 6.787, 0.347], [0.544, 3.51, 6.506], [2.07, 9.586, 6.55], [5.7, 4.292, 7.186], [2.773, 7.67, 7.742], [1.641, 5.736, 5.596], [8.235, 3.484, 7.656], [2.809, 4.402, 1.418], [9.802, 7.062, 8.648], [4.456, 2.89, 9.04], [0.89, 8.475, 4.368], [6.903, 9.131, 4.935], [7.376, 2.766, 0.433], [7.076, 7.15, 6.746], [3.572, 5.215, 8.38], [6.888, 7.707, 9.304], [6.063, 1.532, 7.378], [6.294, 0.353, 1.17], [8.965, 5.816, 5.914], [0.441, 5.684, 2.786], [8.172, 5.355, 1.503], [4.339, 7.54, 9.911], [4.779, 9.01, 6.491], [8.287, 7.039, 3.668]], "Si": [[4.976, 4.401, 8.663], [5.832, 6.912, 0.222], [9.062, 6.422, 2.316], [7.569, 1.298, 1.02], [3.746, 1.972, 4.888], [0.306, 7.749, 0.047], [9.72, 0.272, 8.846], [5.289, 9.396, 4.902], [8.451, 2.372, 4.043], [9.844, 3.243, 7.98], [2.18, 1.101, 2.496], [3.381, 9.186, 7.407], [4.442, 1.706, 7.827], [5.83, 4.078, 4.026]], "Y": [[3.534, 4.792, 5.997], [6.931, 9.138, 7.507], [1.76, 2.753, 0.141], [0.765, 7.638, 6.486], [8.031, 5.877, 8.197], [0.979, 1.337, 5.972], [8.895, 9.224, 3.48], [4.305, 9.791, 0.857]]}}, "structure_relaxed_by_dft": {"cubic_cell_side_angstrom": 10.015, "positions_angstrom": {"Al": [[3.965, 3.364, 2.26], [0.161, 4.688, 5.163], [6.837, 2.952, 6.642], [2.502, 8.396, 3.578], [7.413, 6.508, 5.159], [6.93, 4.297, 1.053], [1.941, 5.856, 1.931], [4.86, 6.917, 3.299], [3.051, 6.69, 9.169]], "N": [[2.296, 1.431, 4.172], [3.426, 1.79, 1.573], [3.5, 2.363, 6.554], [9.437, 7.851, 1.463], [7.023, 3.084, 4.77], [4.169, 3.488, 4.155], [3.896, 0.261, 8.593], [5.764, 5.721, 4.499], [4.319, 8.521, 3.944], [6.003, 5.228, 9.746], [0.474, 1.729, 8.399]], "O": [[5.012, 0.967, 4.725], [5.853, 7.026, 1.851], [5.747, 3.922, 2.325], [0.796, 9.27, 9.55], [3.04, 6.717, 2.945], [8.114, 1.461, 2.576], [2.33, 9.494, 2.199], [9.067, 1.082, 4.828], [9.14, 9.595, 7.485], [8.513, 0.497, 9.925], [0.81, 1.643, 1.749], [0.261, 4.285, 9.056], [9.523, 3.543, 3.971], [1.726, 6.814, 0.351], [0.507, 3.451, 6.444], [2.116, 9.538, 6.512], [5.702, 4.279, 7.19], [2.803, 7.648, 7.75], [1.648, 5.685, 5.585], [8.226, 3.459, 7.618], [2.818, 4.441, 1.405], [9.824, 7.097, 8.643], [4.494, 2.875, 9.052], [0.858, 8.498, 4.393], [6.905, 9.096, 4.925], [7.413, 2.794, 0.411], [7.124, 7.149, 6.785], [3.597, 5.202, 8.389], [6.946, 7.676, 9.365], [6.066, 1.509, 7.377], [6.256, 0.397, 1.084], [8.977, 5.792, 5.896], [0.447, 5.71, 2.785], [8.19, 5.351, 1.506], [4.368, 7.537, 9.91], [4.825, 9.004, 6.523], [8.283, 7.037, 3.661]], "Si": [[4.999, 4.386, 8.678], [5.849, 6.908, 0.252], [9.066, 6.434, 2.314], [7.559, 1.313, 0.981], [3.733, 1.962, 4.892], [0.313, 7.782, 0.05], [9.738, 0.297, 8.852], [5.304, 9.399, 4.925], [8.434, 2.356, 4.006], [9.836, 3.232, 7.929], [2.148, 1.118, 2.514], [3.406, 9.169, 7.402], [4.45, 1.701, 7.836], [5.827, 4.072, 4.025]], "Y": [[3.573, 4.779, 6.001], [6.948, 9.125, 7.602], [1.684, 2.781, 0.185], [0.787, 7.592, 6.474], [8.091, 5.841, 8.242], [0.96, 1.271, 5.964], [8.882, 9.226, 3.455], [4.262, 9.842, 0.859]]}}, "run_times": ["a learned potential's quench at 7 K/ps in LAMMPS, 4 melts to a run, 4 runs (397 to 402 atoms): 3,436 to 3,475 s each on 4 vCPUs (AMD EPYC).", "a learned potential's quench of 6 small cells in LAMMPS (79 atoms): 518 s on 4 vCPUs (AMD EPYC).", "r²SCAN relaxation, 6 runs (79 to 81 atoms): 28 to 93 s each on 16 vCPUs (AMD EPYC, Intel Xeon).", "r²SCAN single point, 6 runs (79 to 81 atoms): 10 to 12 s each on 16 vCPUs (AMD EPYC, Intel Xeon).", "HSE06 single point, 6 runs (79 to 81 atoms): 19 to 25 s each on 16 vCPUs (AMD EPYC, Intel Xeon)."]}